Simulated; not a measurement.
{"formula": "EuReN3", "space_group": "C2/c", "property": "magnetic ground state among collinear orders", "method": {"name": "r²SCAN", "program": "dft", "known_error": "On compounds whose moments are Eu's in our tests, it told rightly whether a magnet has a net moment or is an antiferromagnet in 40 of 65, gave a net moment to 25 of the 51 antiferromagnets, and gave moments to all 6 that have no magnetic order. Its competing phases and elements may have used any of our builds. Put on one zero, their energies agreed within 0.13 meV per atom in nine of ten, but about one magnetic run in fifty ended in another state."}, "notes": ["The moments are spins alone, and a site's is that within a sphere whose radius is about 0.4 of its atom's shortest bond.", "A label such as Eu1 counts that element's sites, in the structure's order.", "The values with spin–orbit coupling rest on a further run, with no atom moved and the spins started along c. All the others leave it out.", "r²SCAN can make the volume of a compound of divalent Eu 5% too small.", "r²SCAN puts europium's filled 4f states too high, so the real gap may be much wider than r²SCAN's.", "The ground state's band edges weren't searched for again with spin–orbit coupling, so its gap with that may be too wide. The ground state's two gaps alone don't show whether spin–orbit coupling has inverted the bands."], "caution": "Some of these results are doubtful; see the notes after them.", "structure": {"cell": {"a": 10.822, "b": 9.964, "c": 6.183, "beta": 108.1}, "sites": [["Eu", "4e", 0, 0.0906, 0.25], ["Eu", "4e", 0, 0.6828, 0.25], ["Re", "8f", 0.2093, 0.411, 0.2495], ["N", "8f", 0.1195, 0.111, 0.6596], ["N", "8f", 0.1343, 0.2572, 0.1561], ["N", "8f", 0.1507, 0.4806, 0.4872]], "relaxed_in": "r²SCAN", "starting_structure": "a guess, made by putting other elements into another crystal's structure, and relaxing or resizing it with learned potentials"}, "values": {"magnetic_order": "antiferromagnetic", "kind_of_order_is_decided_in_this_method": true, "net_moment_μB_per_formula_unit": 0.0, "site_moments_μB": {"Eu1": [6.43, -6.43], "Eu2": [6.57, -6.57]}, "with_spin_orbit": {"sizes_of_spin_moments_μB": {"Eu": {"from": 6.39, "to": 6.53}}}, "without_it_on_the_same_k_points": {"sizes_of_spin_moments_μB": {"Eu": {"from": 6.43, "to": 6.57}}}, "list_of_orders": [{"order": "the ground state's order (spins opposed in none of the Eu1–Eu1 pairs at 3.58 Å, all of the Eu1–Eu2 pairs at 3.83 Å and all of the Eu2–Eu2 pairs at 4.78 Å)", "energy_meV_per_magnetic_atom": -6.8}, {"order": "spins opposed in none of the Eu1–Eu1 pairs at 3.58 Å, none of the Eu1–Eu2 pairs at 3.83 Å and all of the Eu2–Eu2 pairs at 4.78 Å", "energy_meV_per_magnetic_atom": -6.8}, {"order": "spins opposed in none of the Eu1–Eu1 pairs at 3.58 Å, all of the Eu1–Eu2 pairs at 3.83 Å and none of the Eu2–Eu2 pairs at 4.78 Å", "energy_meV_per_magnetic_atom": -5.6}, {"order": "spins opposed in all of the Eu1–Eu1 pairs at 3.58 Å, all of the Eu1–Eu2 pairs at 3.83 Å and all of the Eu2–Eu2 pairs at 4.78 Å", "energy_meV_per_magnetic_atom": -3.3}, {"order": "parallel spins", "energy_meV_per_magnetic_atom": 0}]}, "ground_state": {"method": "r²SCAN", "program": "dft", "energy_above_hull_meV_per_atom": 0}, "notes_on_the_results": {"notes": ["By their coarse meshes of k-points, the list's energies can be several meV off.", "Spins are parallel out to 3.58 Å, and opposed in all of the Eu1–Eu2 pairs at 3.83 Å and in all at 4.06 Å.", "This is the lowest state found from 22 collinear starts. The list's distances and energies, per Eu, are from rougher runs with fewer k-points, on the structure relaxed from parallel spins. With the full k-points, and relaxed only where that promised a gain, this state lies 6.8 meV per Eu below parallel spins. Relaxing this order promised next to no gain, so its structure is the one to which the parallel start relaxed. The list leaves out further states, from −5.5 up."]}}